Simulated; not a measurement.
{"reaction": "ScBr3 + SiH2Cl2 → ScHBr2 + SiHBrCl2", "what": "Exchange of ligands in the gas: Br on Sc changes places with H on the Si of SiH2Cl2.", "about": "One reaction of two uncharged molecules in the gas. The first is a precursor for atomic layer or chemical vapour deposition, a fragment of one or the product of its earlier exchanges, and the other a co-reactant, etchant, by-product or radical that it may meet. Such reactions run where doses overlap, and are only analogues of those on a surface. The reaction was listed by rule, so the same pair may react faster in another way, and its molecules may never have been made. Each is taken as a monomer, though some, such as BH3 and many of Al's, dimerise. Formulas show which atoms are joined, and no multiple bonds.", "method": {"program": "PySCF 2.15.1, in Gaussian basis sets with density fitting. Elements beyond Kr have scalar-relativistic core potentials, and lighter ones no relativity.", "search": "The learned potential OrbMol-v2 searched each molecule's shapes, conformers and spins. It sought the path from random guesses with the bonds half made, and by drawing the free molecules together, and followed each saddle down on both sides. Isomers of one complex are taken to interconvert freely.", "structures": "The lowest few forms of each molecule and the lowest path's saddles were relaxed in ωB97X-D3(BJ), in def2-TZVP with def2-SVP on C and H. So were that path's intermediates, and the reactants' complex and the deepest one where the potential binds them by over 34 kJ/mol, in one whole spin. That functional also gave the harmonic vibrations (by finite differences), the dipoles, the Mayer bond orders and the Hirshfeld charges, whose free atoms are spherical, spin-restricted Hartree–Fock ones.", "energies": "Single points on those structures in def2-TZVPD, with no counterpoise correction. ωB97M-V is the main method, and each molecule has the spin that is lowest in it. Open shells are unrestricted, and so is a singlet saddle, pair's complex or molecule with a partly filled d shell, where ωB97X-D3(BJ) finds that lower. Those states were tested for stability only in that functional, from which the others start. The d⁰ molecules of Cr, Ru and Os were tested too, unless a doubt says otherwise, but are taken as open shells only where all four functionals prefer that by 8 kJ/mol or more, since exact exchange favours it. Other singlet molecules are restricted and untested. r²SCAN has no exact exchange, and usually puts barriers too low. Spin–orbit coupling is left out, but for the levels of free O, OH and halogen atoms, which are from separate first-order PBE0 runs in our DFT code.", "CCSD(T)": "On restricted Hartree–Fock orbitals with a frozen core, in def2-TZVPP, plus MP2's change on going to def2-QZVPP. It isn't extrapolated to a complete basis. Transition metals' outer s and p shells, and the d shells of Ga to Br and In to I, are correlated in these valence bases with no counterpoise correction, which overbinds their saddles and complexes (by up to 26 kJ/mol, or 39%, in a few tests in MP2).", "thermal_terms": "Ideal gases at 1 bar, of rigid rotors with unscaled harmonic vibrations, each in one conformer. The entropy of modes under about 100 cm⁻¹ is damped by Grimme's formula. All the methods share these terms.", "rates": "Transition-state theory from the free reactants over each saddle, with Eckart's tunnelling. That is in series with their meeting, as hard spheres 5 Å across, and with the products' parting, by detailed balance with such a meeting (or for a single product, with its falling apart at kT/h). They're forward rates, in the limit of high pressure, with any complex in a steady state. An error of 10 kJ/mol changes one eightfold at 300 °C. The shared entropies' error can be tenfold too, and isn't in the spread."}, "known_errors": ["Against measurements on small molecules, ωB97M-V missed three of our five marks. Its reaction enthalpies are off by 7 kJ/mol on average (8%) in 27 cases with no transition metal, which passed, and by 20 (24%) in 14 with one, which missed. Its 16 rates of abstraction are off threefold on average, which passed. Its 12 other rates are off twentyfold, and their changes between like cases by 106%, which missed. The worst are its only two of transition metals: Ti(NMe2)4 with NH3 is ten million times too slow, for no known reason, and Fe(CO)4 with H2, which changes spin, 20,000 times too fast. Its 20 activation energies are off by 7 kJ/mol (42%), which missed. In that order CCSD(T), which lacks that Ti case, is off by 6%, 16%, elevenfold, eightfold and 21%. Four more cases have no calculated rate. Nearly all the rates are of silanes and germanes, and none is of Mo, W, Ru, Rh or Ir, nor of an exchange between centres, a silylation, an addition to an oxo or a transfer of O.", "In 47 random cases with a rate, most of them small, a separate search from other random starts gave one over ten times higher in 1 (2%), by 300,000 times, and over ten times lower in 2.", "DFT refines only the potential's lowest saddle for a stage, unless that fails. "], "molecules": {"ScBr3": {"spin": "singlet", "reacting_bonds": ["Sc–Br 2.41 Å, order 1.12"], "charges_e": ["Sc +0.59"], "dipole_D": 0.01, "symmetry_number": 6}, "SiH2Cl2": {"spin": "singlet", "reacting_bonds": ["Si–H 1.47 Å, order 0.94"], "charges_e": ["Si +0.35"], "dipole_D": 1.23, "symmetry_number": 2}, "ScHBr2": {"spin": "singlet", "reacting_bonds": ["Sc–H 1.78 Å, order 0.97"], "charges_e": ["Sc +0.65"], "dipole_D": 0.44, "symmetry_number": 2}, "SiHBrCl2": {"spin": "singlet", "reacting_bonds": ["Si–Br 2.19 Å, order 1.21"], "charges_e": ["Si +0.33"], "dipole_D": 0.79, "symmetry_number": 1}}, "reaction_enthalpy_at_298_K_kJ_mol": {"ωB97M-V": 126.9, "PW6B95-D3(BJ)": 136.5, "PBE0-D3(BJ)": 134.9, "r²SCAN-D4": 141.1, "CCSD(T)": 141.5, "range": "14.6 kJ/mol, 11% of their mean size", "signs": "agree"}, "of_which_zero_point_kJ_mol": -7.3, "reaction_entropy_at_298_K_J_mol_K": 19.8, "ωB97M-V_reaction_free_energy_at_1_bar_kJ_mol": {"100 °C": 119.0, "200 °C": 116.1, "300 °C": 113.0, "400 °C": 109.7}, "paths": [{"whole_spin": "singlet", "tries": 64, "path": "The lowest found. A lower one may exist.", "stages": [{"saddle_between": "the reactants' complex and an intermediate with both the old and the new bonds, by descents in DFT", "imaginary_mode_cm-1": "113i", "enthalpy_over_the_free_reactants_at_298_K_kJ_mol": {"ωB97M-V": 44.7, "PW6B95-D3(BJ)": 32.5, "PBE0-D3(BJ)": 32.5, "r²SCAN-D4": 38.1, "CCSD(T)": 41.3, "range": "12.2 kJ/mol, 32% of their mean size", "signs": "agree"}, "of_which_zero_point_kJ_mol": 3.9, "entropy_at_298_K_J_mol_K": -177.3, "parting": ["Sc–Br 2.60 Å, order 0.62", "Si–H 1.54 Å, order 0.68"], "forming": ["Sc–H 2.04 Å, order 0.23", "Si–Br 2.49 Å, order 0.68"], "other_bonds_between_the_two": ["Sc–Si 2.85 Å, order 0.20", "Sc–Cl 2.57 Å, order 0.46"], "charge_on_the_first_reactants_atoms_e": -0.07, "structure_Å": "Sc 0.00 0.00 0.00; Br 0.31 -0.07 -2.39; Br -0.57 -2.14 1.35; Br 1.84 1.05 1.17; Cl -3.28 -1.18 2.79; Si -2.60 -0.77 0.88; H -1.85 -0.72 -0.46; H -3.90 -0.91 0.19; Cl -1.90 1.23 1.21"}, {"no_barrier": "On the potential the free products can fall together into an intermediate with both the old and the new bonds with no barrier. ωB97X-D3(BJ) single points at 19 places on that approach, from +0 to -105 kJ/mol over those molecules in their lowest spins, show none over 4 kJ/mol, though one between two of them wouldn't show, and that functional and basis tend to bind more than ωB97M-V does."}], "lowest_complexes_found": [{"what": "the reactants' complex", "enthalpy_over_the_free_reactants_at_298_K_kJ_mol": {"ωB97M-V": -67.8, "PW6B95-D3(BJ)": -69.4, "PBE0-D3(BJ)": -69.1, "r²SCAN-D4": -65.8, "range": "3.6 kJ/mol, 5% of their mean size", "signs": "agree"}, "entropy_at_298_K_J_mol_K": -152.9, "parting": ["Sc–Br 2.44 Å, order 0.99", "Si–H 1.47 Å, order 0.94"], "forming": ["Sc–H 3.31 Å, order 0.00", "Si–Br 3.43 Å, order 0.07"], "other_bonds_between_the_two": ["Sc–Cl 2.56 Å, order 0.42"], "charge_on_the_first_reactants_atoms_e": -0.25}, {"what": "an intermediate with both the old and the new bonds", "enthalpy_over_the_free_reactants_at_298_K_kJ_mol": {"ωB97M-V": 47.1, "PW6B95-D3(BJ)": 35.0, "PBE0-D3(BJ)": 34.7, "r²SCAN-D4": 41.2, "range": "12.4 kJ/mol, 31% of their mean size", "signs": "agree"}, "entropy_at_298_K_J_mol_K": -164.5, "parting": ["Sc–Br 2.65 Å, order 0.54", "Si–H 1.56 Å, order 0.65"], "forming": ["Sc–H 1.99 Å, order 0.26", "Si–Br 2.37 Å, order 0.81"], "other_bonds_between_the_two": ["Sc–Si 2.83 Å, order 0.21", "Sc–Cl 2.55 Å, order 0.49"], "charge_on_the_first_reactants_atoms_e": -0.02}]}], "rates": {"°C": [100, 200, 300, 400], "log10_rate_constant_cm3_per_molecule_and_s": {"ωB97M-V": [-26.3, -22.4, -20.0, -18.9], "PW6B95-D3(BJ)": [-27.7, -23.5, -20.7, -18.8], "PBE0-D3(BJ)": [-27.4, -23.3, -20.6, -18.7], "r²SCAN-D4": [-28.3, -24.0, -21.1, -19.2], "CCSD(T)": [-28.3, -24.0, -21.2, -19.3], "range": [2.0, 1.6, 1.2, 0.6]}, "ωB97M-V_log10_chance_per_collision": [-16.7, -12.9, -10.5, -9.5], "ωB97M-V_limited_at_300_°C_by": "the products' parting, so this is only a ceiling, and the need to line up can make the real rate far lower", "ωB97M-V_tunnelling_factor_at_the_highest_saddle": [1.0, 1.0, 1.0, 1.0]}, "run_times": ["search over shapes, conformers and spins, with the learned potential OrbMol-v2, 4 runs (4 to 5 atoms): 11 to 17 s each on 4 vCPUs (AMD EPYC, Intel Xeon).", "ωB97X-D3(BJ) relaxations and vibrations, and single points in four functionals, in PySCF, 2 runs (4 to 5 atoms): 123 to 132 s each on 8 vCPUs (AMD EPYC).", "ωB97X-D3(BJ) relaxations and vibrations, and single points in four functionals, in PySCF, 2 runs (4 to 5 atoms): 66 to 103 s each on 4 vCPUs (AMD EPYC).", "search for a reaction's path, with the learned potential OrbMol-v2 (9 atoms): 222 s on 16 vCPUs (AMD EPYC).", "ωB97X-D3(BJ) saddle search and vibrations, and single points in four functionals, in PySCF (9 atoms): 1,975 s on 16 vCPUs (AMD EPYC).", "ωB97X-D3(BJ) single points along a path, in PySCF (9 atoms): 378 s on 16 vCPUs (AMD EPYC).", "ωB97X-D3(BJ) relaxation of a complex, its vibrations, and single points in four functionals, in PySCF, 2 runs (9 atoms): 847 to 998 s each on 16 vCPUs (AMD EPYC).", "CCSD(T) in a triple-zeta basis, and MP2 in that and a quadruple-zeta one, in PySCF (9 atoms): 3,347 s on 32 vCPUs (AMD EPYC).", "CCSD(T) in a triple-zeta basis, and MP2 in that and a quadruple-zeta one, in PySCF, 3 runs (4 to 5 atoms): 116 to 346 s each on 8 vCPUs (AMD EPYC, Intel Xeon).", "CCSD(T) in a triple-zeta basis, and MP2 in that and a quadruple-zeta one, in PySCF (5 atoms): 63 s on 4 vCPUs (AMD EPYC)."]}